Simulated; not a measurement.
{"series": "Single impacts of Ar on AlN(0001), with NH₂ on three in four of the top Al atoms and NH₃ on the rest, along the normal, aimed at point 1 of an evenly scattered sequence", "what_changes": "the impact's energy", "about": "These values are gathered from the members' own records, and the series may have further members that aren't given here. A pair of members is compared in the methods that have both. The methods disagree on it if two put it in opposite orders, each by more than any stated margin, and it's otherwise too close to tell if one is within that margin. Signs are counted likewise. A percentage is null where the mean size is within the margin. Agreement between methods doesn't show that they're right.", "quantities": [{"quantity": "the share of its energy that the projectile takes away, in %", "methods_and_checks": ["Each value is from one trajectory of a neutral atom into a slab at rest, by Born–Oppenheimer dynamics in VASP in the functional that is named. It hasn't been checked against measurements. The periodic cells are small, which can change what leaves and the damage. Such cells were tested against much larger ones with Ar, on a learned potential. Where either cell lost an atom off its top, both lost as many in about 70%. The counts of broken bonds differed by 28% of their mean. Bonds are judged by distance."], "members": [{"member": "25 eV", "note": "In r²SCAN: The Ar is reflected, and keeps 2.61 eV (10.5% of its energy). Nothing else leaves within 298 fs. No bond is left broken or new. Its own record lists a doubt.", "r²SCAN": 10.5}, {"member": "50 eV", "note": "In r²SCAN: The Ar is reflected, and keeps 4.00 eV (8.0% of its energy). Nothing else leaves within 306 fs. Once relaxed, atoms of the slab that have moved by over 1 Å: 1 N and 5 H (the deepest began level with the host's top), of which 1 took a like atom's place (1 with no change of bonds, as when a group turns). The furthest move is 4.18 Å. Bonds between its remaining atoms that are broken: 2 Al–N and 1 N–H. New ones: 4 Al–H, 3 Al–N and 1 N–N (1.48 to 2.40 Å). Its own record lists a doubt.", "r²SCAN": 8.0}]}, {"quantity": "the projectile's greatest depth beneath the host's highest atom, in Å", "methods_and_checks": ["Each value is from one trajectory of a neutral atom into a slab at rest, by Born–Oppenheimer dynamics in VASP in the functional that is named. It hasn't been checked against measurements."], "members": [{"member": "25 eV", "note": "Its own record lists a doubt.", "r²SCAN": -0.75}, {"member": "50 eV", "note": "Its own record lists a doubt.", "r²SCAN": 1.68}]}, {"quantity": "the greatest kinetic energy of any of the slab's atoms, in eV", "methods_and_checks": ["Each value is from one trajectory of a neutral atom into a slab at rest, by Born–Oppenheimer dynamics in VASP in the functional that is named. It hasn't been checked against measurements."], "members": [{"member": "25 eV", "note": "Its own record lists a doubt.", "r²SCAN": 11.03}, {"member": "50 eV", "note": "Its own record lists a doubt.", "r²SCAN": 14.72}]}, {"quantity": "the potential energy at the step with the greatest force on the projectile, in eV", "methods_and_checks": ["Single points in VASP on structures from one r²SCAN trajectory for each member, counted from the slab at rest and the projectile far away. All the methods share those structures, and what an impact leaves is partly chance, so their agreement doesn't make a jump between members a trend. No such energy has been checked against a measurement."], "members": [{"member": "25 eV", "note": "Its own record lists a doubt.", "r²SCAN": 9.2, "r²SCAN+rVV10": 9.05, "PBEsol": 8.67, "RPBE": 9.56}, {"member": "50 eV", "note": "Its own record lists a doubt.", "r²SCAN": 13.66, "r²SCAN+rVV10": 13.49, "PBEsol": 12.82, "RPBE": 13.76}], "agreement": {"margin": 0.2, "all methods": {"on_each_member's_sign": {"agree": 2, "disagree": 0}, "on_each_pair's_order": {"agree": 1, "disagree": 0}}, "r²SCAN+rVV10 against r²SCAN": {"on_each_member's_sign": {"agree": 2, "disagree": 0}, "on_each_pair's_order": {"agree": 1, "disagree": 0}, "mean_difference": -0.16, "mean_absolute_difference_as_percent_of_the_mean_size": 1.4, "mean_absolute_difference_in_changes_between_members_as_percent_of_their_mean_size": 0.4}, "PBEsol against r²SCAN": {"on_each_member's_sign": {"agree": 2, "disagree": 0}, "on_each_pair's_order": {"agree": 1, "disagree": 0}, "mean_difference": -0.685, "mean_absolute_difference_as_percent_of_the_mean_size": 6.0, "mean_absolute_difference_in_changes_between_members_as_percent_of_their_mean_size": 7.0}, "RPBE against r²SCAN": {"on_each_member's_sign": {"agree": 2, "disagree": 0}, "on_each_pair's_order": {"agree": 1, "disagree": 0}, "mean_difference": 0.23, "mean_absolute_difference_as_percent_of_the_mean_size": 2.0, "mean_absolute_difference_in_changes_between_members_as_percent_of_their_mean_size": 5.8}}}]}